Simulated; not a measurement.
{"property": "segregation of a dopant, solute or vacancy to a planar fault", "host": "Os", "host_structure": "hcp", "fault": "I2 stacking fault on (0 0 0 1)", "guest": "interstitial F", "series": ["Interstitials at the I2 stacking fault on (0 0 0 1) in hcp Os"], "definition": "A segregation energy is that of the cell with the guest at a site, less that with it at the reference, 12.6 Å from the fault's middle. A negative one means that the fault binds the guest.", "method": "r²SCAN, with plane waves and PAW, in a fixed periodic cell of 144 sites, in which the faults lie 26 Å apart and the guest 9.5 Å from its images. The learned potential PET-MAD, which knows no charge, relaxed 13 starts, in the empty spheres near the fault and far from it. r²SCAN relaxed every atom from 5 starts, among them the potential's lowest forms, keeping each start's symmetry. The plane waves faded out smoothly about a cutoff of 570 eV, with Gaussian smearing of 0.2 eV, and energies are taken to zero width. It was relaxed on 4×4×1 k-points, and its energy is on 7×7×2. The DFT code's search for lower electronic states ran on each final structure, on the coarser mesh, and included magnetic ones. PBEsol and RPBE repeated the main sites as single points on r²SCAN's structures, at 510 and 510 eV. The structures were scaled by 0.997 for PBEsol and 1.010 for RPBE, which brings the pure host to that functional's own volume. There is no spin–orbit coupling, and no vibration or temperature. Neighbours are listed out to 3.26 Å, or to 1.22 times the nearest one's distance if that is more.", "known_errors": "These segregation energies haven't been checked against measurements. Wider or longer cells, or denser k-meshes, moved the energies of ten substitutional solutes in nonmagnetic elemental metals by 0.005 eV (5%) on average, and at most by 0.02. Larger cells weren't tried in compounds. A search with three times the starts and no symmetry changed one of 13 cases drawn at random, none of them an interstitial, by over 0.01 eV. That was Ni in TiN, by 0.06, which can leave its site in several directions. A metal's expansion is an estimate, corrected by the finer mesh's stress and a guessed stiffness, and can differ by 0.05 Å from its relaxed structure's.", "segregation_energy_on_the_lowest_site_found_in_the_fault's_own_layers_eV": {"r2SCAN": -2.376, "PBEsol": -2.218, "RPBE": -2.182}, "agreement": "The methods agree on the sign. They span 0.194, or 9% of their mean size.", "sites": [{"height_ang": -0.53, "segregation_energy_eV": {"r2SCAN": -2.376, "PBEsol": -2.218, "RPBE": -2.182}, "r2SCAN": {"neighbours_ang": "1 Os at 1.995, 3 Os at 2.018, 6 Os at 3.180, 6 Os at 3.192", "bader_charge_e": -0.72, "segregation_on_the_coarser_mesh_eV": -2.457}}, {"height_ang": 1.6, "segregation_energy_eV": {"r2SCAN": -2.038}, "r2SCAN": {"neighbours_ang": "1 Os at 2.008, 3 Os at 2.023, 5 Os at 3.155, 1 Os at 3.163, 6 Os at 3.203", "bader_charge_e": -0.72, "segregation_on_the_coarser_mesh_eV": -2.117}}, {"height_ang": -3.93, "segregation_energy_eV": {"r2SCAN": 0.149}, "r2SCAN": {"neighbours_ang": "1 Os at 1.943, 3 Os at 2.000, 1 Os at 2.829, 4 Os at 3.121, 2 Os at 3.125, 3 Os at 3.187", "bader_charge_e": -0.71, "segregation_on_the_coarser_mesh_eV": 0.112}}, {"height_ang": -12.24, "segregation_energy_eV": {"r2SCAN": 0.446}, "r2SCAN": {"neighbours_ang": "3 Os at 1.930, 3 Os at 2.530, 3 Os at 2.964, 3 Os at 3.157", "bader_charge_e": -0.73, "segregation_on_the_coarser_mesh_eV": 0.44}}, {"height_ang": 12.57, "role": "the reference", "stands_at_eV": 0.0, "r2SCAN": {"neighbours_ang": "1 Os at 1.937, 3 Os at 1.999, 1 Os at 2.834, 6 Os at 3.123, 3 Os at 3.192", "bader_charge_e": -0.72}}], "relaxation_volume_at_the_reference_from_the_cell's_pressure_r2SCAN_ang3": 13.0, "clean_fault_r2SCAN": {"energy_mJ_per_m2": 810, "expansion_along_the_normal_ang": 0.08, "volume_for_each_site_ang3": 14.06}, "perfect_crystal_r2SCAN": {"space_group": "P6_3/mmc (194)", "unstrained_cell_to_which_the_indices_refer": {"a_ang": 2.738, "b_ang": 2.738, "c_ang": 4.318, "alpha": 90.0, "beta": 90.0, "gamma": 120.0}, "bulk_modulus_at_fixed_shape_and_sites_GPa": 427}, "structures_r2SCAN": {"about": "The atoms are those nearest the guest, in Å from it, with z along the fault's normal.", "cell_ang": [[8.214, -4.743, 0.0], [0.0, 9.485, 0.0], [-1.369, -0.79, 25.987]], "at_a_height_of_-0.53_ang": ["F 0.000 0.000 0.000", "Os 0.001 0.000 1.995", "Os -1.644 -0.949 -0.686", "Os 0.000 1.898 -0.687", "Os 1.643 -0.949 -0.687", "Os -1.367 0.792 -2.759", "Os 0.002 -1.580 -2.759", "Os 2.704 1.561 -0.598", "Os -0.001 -3.124 -0.596", "Os -2.706 1.561 -0.596", "Os 1.373 0.793 -2.759", "Os -1.349 -2.365 1.662", "Os -2.723 0.014 1.662", "Os 1.357 -2.365 1.659", "Os -1.370 2.357 1.659", "Os 1.374 2.357 1.659", "Os 2.728 0.011 1.659", "Os -1.414 0.816 3.883", "Os -0.001 -1.632 3.883", "Os 1.413 0.816 3.885", "Os -2.771 -1.600 -2.818", "Os 2.778 -1.601 -2.816", "Os 0.002 3.207 -2.816", "Os -1.369 4.000 -0.602", "Os 2.780 -3.186 -0.602"], "at_the_reference": ["F 0.000 0.000 0.000", "Os -0.001 -0.001 1.937", "Os -1.586 0.914 -0.803", "Os -0.002 -1.831 -0.803", "Os 1.585 0.915 -0.802", "Os -0.001 0.000 -2.834", "Os 1.352 -2.366 1.525", "Os 2.726 0.012 1.524", "Os -1.373 2.354 1.525", "Os 1.373 2.355 1.524", "Os -2.727 0.012 1.524", "Os -1.353 -2.368 1.524", "Os 2.703 -1.562 -0.664", "Os -0.001 3.122 -0.664", "Os -2.705 -1.562 -0.665", "Os 1.394 -2.393 -2.873", "Os -1.376 2.404 -2.873", "Os 1.375 2.405 -2.874", "Os 2.770 -0.011 -2.874", "Os -1.395 -2.394 -2.874", "Os -2.771 -0.011 -2.874", "Os 1.436 0.829 3.763", "Os -1.438 0.829 3.764", "Os -0.001 -1.660 3.764", "Os 4.121 0.797 -0.672", "Os 2.750 3.170 -0.672", "Os -2.751 3.171 -0.673", "Os 1.370 -3.968 -0.673", "Os 2.742 -1.585 3.678", "Os -0.001 3.167 3.678"]}, "run_times": ["r²SCAN relaxation of the perfect crystal, in the DFT code (2 atoms): 24 s on 8 vCPUs (AMD EPYC).", "r²SCAN relaxation of a fault, with single points of it and of the perfect crystal, in the DFT code (12 atoms): 602 s on 16 vCPUs (AMD EPYC 9755).", "a search of a guest's sites and forms on the learned potential PET-MAD (144 atoms): 75 s on 16 vCPUs (AMD EPYC).", "r²SCAN runs of the wide cell without a guest, in the DFT code, 2 runs (144 atoms): 597 to 1,464 s each on 16 vCPUs (AMD EPYC 9755, Intel Xeon).", "r²SCAN relaxation and single point of a guest at one site, in the DFT code, 3 runs (145 atoms): 72 to 74 s each on one H100.", "r²SCAN relaxation and single point of a guest at one site, in the DFT code, 2 runs (145 atoms): 2,319 to 2,863 s each on 32 vCPUs (AMD EPYC 9755, Intel Xeon).", "PBEsol search for the perfect crystal's volume, in the DFT code (2 atoms): 12 s on 8 vCPUs (AMD EPYC).", "PBEsol single points on r²SCAN's structures, in the DFT code, 2 runs (145 atoms): 1,736 to 2,455 s each on 16 vCPUs (Intel Xeon 6975P-C).", "RPBE search for the perfect crystal's volume, in the DFT code (2 atoms): 15 s on 8 vCPUs (AMD EPYC).", "RPBE single points on r²SCAN's structures, in the DFT code, 2 runs (145 atoms): 1,592 to 3,217 s each on 16 vCPUs (AMD EPYC 9755, Intel Xeon)."]}